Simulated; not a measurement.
{"formula": "Ba3ScP3", "space_group": "Pnma", "property": "Bader charges", "method": {"name": "r²SCAN+rVV10, with Bader's analysis of the density", "program": "our DFT code", "known_error": "In our tests on over 100 crystals, our DFT code's and VASP's mean charges of an element differed by 0.01 e in the median, and by about 0.3 e at most, in perchlorates, where our DFT code's match a calculation with all the electrons."}, "notes": ["Sites are numbered by element in the order of the structure's list, and are given only where an element's atoms differ by 0.05 e or more.", "A Bader charge is not an oxidation state: in a salt it's usually smaller, and in an alloy it also counts how the atoms share the space.", "Our own script averages the atoms' charges, and gives any maximum of the density on a bond between two like atoms of a non-metal or metalloid to those atoms.", "The remaining notes are on the crystal's structure and ground state.", "The gap in r²SCAN+rVV10 is typically 20 to 30% too narrow, by our tests."], "structure": {"cell": {"a": 13.378, "b": 4.563, "c": 14.468}, "sites": [["Ba", "4c", 0.0808, 0.25, 0.1007], ["Ba", "4c", 0.2698, 0.25, 0.2966], ["Ba", "4c", 0.3561, 0.25, 0.9981], ["Sc", "4c", 0.051, 0.25, 0.705], ["P", "4c", 0.0317, 0.25, 0.3462], ["P", "4c", 0.0903, 0.25, 0.8781], ["P", "4c", 0.2266, 0.25, 0.6315]], "relaxed_in": "r²SCAN+rVV10", "starting_structure": "a guess, made by putting other elements into another crystal's structure, and relaxing or resizing it with learned potentials"}, "values": {"mean_charges_e": {"Ba": 1.32, "Sc": 1.64, "P": -1.86}, "charges_of_unlike_sites_e": {"Ba1": 1.35, "Ba2": 1.28, "Ba3": 1.32, "P1": -1.91, "P2": -1.85, "P3": -1.83}, "mean_basin_volumes_Å3": {"Ba": 29.1, "Sc": 12.7, "P": 40.3}}, "ground_state": {"method": "r²SCAN+rVV10", "program": "our DFT code", "energy_above_hull_meV_per_atom": 0, "magnetic_order": "none"}, "run_times": {"this_property": ["Our DFT code, r²SCAN+rVV10 single point with Bader charges (28 atoms, 60 k-points): 32 s on 16 vCPUs (AMD EPYC)."]}}